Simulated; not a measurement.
{"material": "Fm-3m Pd(110) on Pnma Rb₂ZnCl₄(010)", "family": "metals on semiconductors and insulators", "design": {"substrate": "Rb2ZnCl4", "film": "Pd", "fit": 1}, "method": "One abrupt interface between two stoichiometric slabs in vacuum, at 0 K, with the film strained to the substrate. Indices are on the axes of each space group's standard setting. Each crystal was relaxed beforehand in r²SCAN+rVV10 in VASP. The learned potential PET-MAD ranked its faces and endings, and with D3 chose the arrangement, and but for magnetic metals and some other magnets set the film's thinning and inner displacements and each slab's far face, which DFT holds as they are. r²SCAN+rVV10 in our DFT code (PAW, 480 eV, dipole correction) relaxed up to 6 Å on each side of the interface, and the same atoms of each slab alone, for up to three pairs of endings. The values are those of the pair with the highest work of separation less the cost of its two cuts, which is the potential's less what the bare slabs gain in DFT. Band edges are those of the unstrained bulk crystals in HSE06, plus any spin–orbit shift from r²SCAN in VASP, lined up by the atoms' potentials in each slab's middle, and followed to the interface along any field there.", "check_against_measurements": {"summary": "The barriers were compared with published measurements on 249 pairs, whatever face was measured and with a pair's two barriers related by its measured gap, and were 0.45 eV off for electrons and 0.53 for holes (root mean square), with the largest misses on wide gaps. Their differences between two substrates under one metal beat predicting none, though for electrons only narrowly without the gaps of over 5 eV, but those between two metals on one substrate didn't: they were 0.44 eV off against 0.38, though 70% of those measured at 0.2 eV or more had the right sign. The works were compared with those of 62 pairs, mostly from liquid drops on ceramics or glass and then raised by 28% (the median by which the solid metals' calculated surface energies exceed their liquids' measured surface tensions), and were 0.76 J/m² too high on average, most of all on nitrides, SiC and diamond, and their differences were worse than predicting none (1.04 against 0.54 J/m²). The dipole is unchecked. Where two metals' barriers were calculated to differ by 0.65 eV or more, the measured difference was typically a third of that, so a ranking of metals is the calculation's, and may not hold in real contacts. The 25 electron barriers that were calculated at 0.6 eV or less, with 1.5 eV or more for holes, were 0.5 eV too low on average. About a fifth of the library was added after this comparison: most of its magnets, ordered alloys and semimetals, every crystal of over 24 atoms, and those with Pr, Nd or a noble gas. Eleven electron barriers with those metals, seven of them Cr's, were then 0.77 eV off, or 0.43 without Cr on BN, which was 2.2 eV too low. Three more were stopped unfinished.", "properties": {"electron barrier": {"bar": "missed, with an error in a change of substrate of 0.63 eV, against a bar of 0.40 and 1.31 for predicting no change", "least_change_taken_as_resolved": "0.65 eV"}, "hole barrier": {"bar": "missed, with an error in a change of substrate of 0.80 eV, against a bar of 0.40 and 1.71 for predicting no change", "least_change_taken_as_resolved": "0.8 eV"}}, "failed": {"a barrier's change between two metals on one substrate": "an error of 0.44 eV, against a bar of 0.40 and 0.38 for predicting no change", "work of separation": "an error in a change of 1.04 J/m², against a bar of 0.45 and 0.54 for predicting no change"}}, "known_limit": "Against measurements of liquid metals on crystals with a gap, this method's works of separation did worse than predicting no change. They are those of ideal, clean faces, and can be many times the measured ones, above all on diamond, SiC and nitrides.", "warnings": ["Only those faces of Rb₂ZnCl₄ that have small cells were tried, so it may have one of lower energy.", "Nothing tests how far the two crystals would react in time, or whether this interface could be grown. Other faces, endings or oxygen contents can give very different values."], "caution": "Some of these results are doubtful; see the notes after them.", "substrate": {"formula": "Rb2ZnCl4", "space_group": "Pnma", "lattice_lengths_A": [9.216, 7.102, 12.592], "face": "(010)", "cells_in_the_ending": 1, "outer_planes_before_relaxing": "Cl₂, Rb₄Zn₂Cl₄ at 1.8 Å (the cut goes through a plane of Cl₄, and leaves it partly filled, with Cl₂)", "on_the_relaxed_bare_face": "each element's outermost atom lies at a depth of 0.0 Å for Cl, 1.7 Å for Zn and 1.7 Å for Rb", "hse06_gap_eV": 5.96, "r2scan_rvv10_gap_without_spin_orbit_coupling_eV": 5.14, "spin_orbit_coupling_included": true, "bare_ionisation_energy_eV": 7.98, "bare_electron_affinity_eV": 2.01}, "film": {"formula": "Pd", "space_group": "Fm-3m", "lattice_lengths_A": [3.897, 3.897, 3.897], "face": "(110)", "cells_in_the_ending": 1, "outer_planes_before_relaxing": "Pd, Pd at 1.4 Å, Pd at 2.8 Å", "note": "The lattice lengths are the unstrained crystal's, and the bare levels the strained film's.", "bare_work_function_eV": 4.9}, "fit": "11 cells of Pd(110) on 1 of Rb₂ZnCl₄(010), with [3-3-2] along [100], in 116.0 Å² and 183 atoms; the film is strained by +0.8% and −2.6% in the plane and +1.5% along its normal", "values": {"electron_barrier_eV": 2.09, "hole_barrier_eV": 3.87, "work_of_separation_J_per_m2": 0.72, "shortest_distance_across_A": 2.35, "interface_dipole_eV": 0.8}, "standard_errors": {}, "definitions": {"electron_barrier_eV": "The substrate's conduction edge less the Fermi level.", "hole_barrier_eV": "The Fermi level less the substrate's valence edge.", "work_of_separation_J_per_m2": "The energy to part the interface into two relaxed slabs, with the film still strained.", "shortest_distance_across_A": "The shortest distance between an atom of the substrate and one of the film.", "interface_dipole_eV": "How far joining raises the film's levels against the substrate's, from where a common vacuum level puts them."}, "search": ["the learned potential PET-MAD, with D3's dispersion, relaxed 32 placings, and has a work of separation of 0.71 J/m² for this one", "Rb₂ZnCl₄ ends, before relaxing and in one cell of its face, in Cl₂, Rb₄Zn₂Cl₄ at 1.8 Å (the cut goes through a plane of Cl₄, and leaves it partly filled, with Cl₂)"], "other_endings": [], "bonding": "shortest distance across 2.35 Å (Pd–Cl, the film's atom first); contacts within 1.17 times their covalent radii and 0.7 Å of both atoms' shortest: Pd–Cl 6.9 per nm² at 2.35–2.58 Å, Pd–Zn 4.3 per nm² at 2.57–2.60 Å, Pd–Rb 3.4 per nm² at 3.34–3.99 Å", "structure": {"cell_A": [[9.216, 0.0, 0.0], [0.0, 12.592, 0.0], [0.0, 0.0, 48.0]], "symbols": "Cl Cl Rb Rb Rb Rb Zn Zn Cl Cl Cl Cl Cl Cl Cl Cl Rb Rb Rb Rb Zn Zn Cl Cl Cl Cl Cl Cl Cl Cl Rb Rb Rb Rb Zn Zn Cl Cl Cl Cl Cl Cl Cl Cl Rb Rb Rb Rb Zn Zn Cl Cl Cl Cl Cl Cl Cl Cl Rb Rb Rb Rb Zn Zn Cl Cl Cl Cl Cl Cl Cl Cl Rb Rb Rb Rb Zn Zn Cl Cl Cl Cl Cl Cl Pd Pd Pd Pd Pd Pd Pd Pd Pd Pd Pd Pd Pd Pd Pd Pd Pd Pd Pd Pd Pd Pd Pd Pd Pd Pd Pd Pd Pd Pd Pd Pd Pd Pd Pd Pd Pd Pd Pd Pd Pd Pd Pd Pd Pd Pd Pd Pd Pd Pd Pd Pd Pd Pd Pd Pd Pd Pd Pd Pd Pd Pd Pd Pd Pd Pd Pd Pd Pd Pd Pd Pd Pd Pd Pd Pd Pd Pd Pd Pd Pd Pd Pd Pd Pd Pd Pd Pd Pd Pd Pd Pd Pd Pd Pd Pd Pd Pd Pd", "substrate_atoms": 84, "positions_from_the_learned_potential_A": [[1.66, 8.37, 7.21], [6.26, 10.53, 7.21], [4.76, 4.06, 9.33], [0.15, 2.24, 9.33], [7.95, 8.19, 8.93], [3.35, 10.72, 8.94], [7.07, 11.72, 8.9], [2.46, 7.18, 8.9], [4.71, 7.32, 9.23], [0.1, 11.57, 9.23], [6.36, 1.27, 9.0], [1.75, 5.03, 8.99], [3.04, 1.6, 10.57], [7.65, 4.7, 10.57], [6.18, 10.69, 10.77], [1.56, 8.2, 10.77], [4.42, 8.47, 12.51], [9.02, 10.42, 12.51], [1.13, 5.4, 12.54], [5.74, 0.9, 12.54], [2.1, 0.91, 12.51], [6.71, 5.39, 12.51], [4.47, 5.08, 12.54], [9.08, 1.21, 12.54], [2.88, 11.38, 12.67], [7.48, 7.51, 12.68], [1.65, 8.25, 14.23], [6.26, 10.63, 14.23], [7.57, 4.34, 14.31], [2.96, 1.96, 14.31], [4.76, 4.08, 16.05], [0.16, 2.22, 16.05], [8.06, 7.33, 16.05], [3.45, 11.56, 16.05], [7.15, 11.63, 16.05], [2.54, 7.26, 16.05], [4.78, 7.39, 16.05], [0.18, 11.5, 16.05], [6.29, 1.13, 16.05], [1.68, 5.16, 16.05], [2.96, 1.96, 17.79], [7.57, 4.34, 17.79], [6.26, 10.63, 17.86], [1.65, 8.25, 17.86], [4.45, 8.51, 19.6], [9.06, 10.37, 19.6], [1.16, 5.26, 19.6], [5.77, 1.03, 19.6], [2.06, 0.97, 19.6], [6.67, 5.33, 19.6], [4.43, 5.2, 19.6], [9.04, 1.1, 19.6], [2.93, 11.46, 19.6], [7.54, 7.43, 19.6], [1.65, 8.25, 21.34], [6.26, 10.63, 21.34], [7.57, 4.34, 21.41], [2.96, 1.96, 21.41], [4.67, 4.05, 23.21], [0.25, 2.13, 22.93], [7.91, 8.07, 22.89], [3.36, 11.17, 23.0], [7.16, 11.69, 23.17], [2.39, 7.32, 23.26], [4.65, 7.4, 23.29], [0.14, 11.36, 22.8], [6.41, 1.21, 23.13], [1.49, 5.24, 23.49], [3.24, 1.36, 24.7], [5.66, 4.77, 26.37], [6.37, 10.61, 25.02], [1.57, 8.65, 24.9], [4.36, 8.42, 26.67], [9.11, 10.41, 27.0], [9.05, 5.0, 26.49], [5.74, 1.09, 26.72], [2.04, 1.0, 26.61], [5.47, 5.18, 28.6], [1.79, 6.93, 28.11], [9.16, 0.71, 25.82], [3.05, 11.63, 27.4], [7.42, 7.79, 27.67], [8.18, 2.44, 28.29], [2.46, 2.97, 27.67], [5.87, 7.51, 40.79], [3.78, 8.66, 39.49], [5.87, 7.51, 38.07], [3.77, 8.66, 36.67], [5.87, 7.51, 35.3], [3.78, 8.66, 33.9], [5.88, 7.54, 32.48], [3.82, 8.63, 31.07], [5.95, 7.49, 29.68], [4.2, 10.95, 40.79], [2.1, 12.09, 39.49], [4.2, 10.95, 38.07], [2.1, 12.09, 36.67], [4.19, 10.95, 35.3], [2.1, 12.09, 33.91], [4.18, 10.93, 32.47], [2.05, 12.11, 31.07], [4.17, 10.96, 29.67], [5.03, 2.93, 40.79], [2.94, 4.08, 39.49], [5.03, 2.94, 38.07], [2.94, 4.08, 36.67], [5.03, 2.93, 35.3], [2.94, 4.07, 33.93], [5.02, 2.92, 32.56], [2.93, 4.07, 31.18], [4.99, 2.93, 29.8], [3.36, 6.37, 40.79], [1.27, 7.51, 39.49], [3.36, 6.37, 38.07], [1.26, 7.51, 36.67], [3.35, 6.37, 35.3], [1.26, 7.52, 33.93], [3.37, 6.38, 32.54], [1.3, 7.5, 31.18], [3.45, 6.29, 29.71], [1.68, 9.8, 40.79], [8.81, 10.95, 39.49], [1.68, 9.8, 38.07], [8.8, 10.95, 36.67], [1.68, 9.8, 35.3], [8.8, 10.95, 33.92], [1.68, 9.81, 32.52], [8.8, 10.98, 31.07], [1.72, 9.77, 29.8], [2.52, 1.79, 40.79], [0.43, 2.93, 39.49], [2.52, 1.79, 38.07], [0.42, 2.93, 36.67], [2.52, 1.79, 35.3], [0.43, 2.92, 33.93], [2.51, 1.76, 32.51], [0.42, 2.97, 31.17], [2.51, 1.79, 29.76], [0.85, 5.22, 40.79], [7.97, 6.37, 39.49], [0.85, 5.23, 38.07], [7.96, 6.37, 36.67], [0.84, 5.22, 35.3], [7.96, 6.39, 33.92], [0.85, 5.23, 32.56], [7.99, 6.34, 31.15], [0.87, 5.21, 29.77], [8.39, 8.66, 40.79], [6.29, 9.8, 39.49], [8.39, 8.66, 38.07], [6.29, 9.8, 36.67], [8.38, 8.66, 35.3], [6.28, 9.8, 33.91], [8.38, 8.69, 32.5], [6.27, 9.83, 31.07], [8.41, 8.65, 29.79], [0.01, 0.64, 40.79], [7.13, 1.79, 39.49], [0.01, 0.65, 38.07], [7.13, 1.79, 36.67], [0.0, 0.64, 35.3], [7.13, 1.78, 33.93], [9.21, 0.64, 32.52], [7.09, 1.79, 31.18], [9.17, 0.7, 29.71], [7.55, 4.08, 40.79], [5.45, 5.22, 39.49], [7.55, 4.08, 38.07], [5.45, 5.22, 36.67], [7.54, 4.08, 35.3], [5.45, 5.24, 33.92], [7.54, 4.08, 32.56], [5.44, 5.24, 31.16], [7.52, 4.11, 29.78], [6.71, 12.09, 40.79], [4.62, 0.65, 39.49], [6.71, 12.09, 38.07], [4.61, 0.65, 36.67], [6.71, 12.09, 35.3], [4.6, 0.63, 33.92], [6.7, 12.08, 32.54], [4.6, 0.63, 31.11], [6.7, 12.11, 29.78]], "relaxed_positions_A": [[1.66, 8.37, 7.21], [6.26, 10.53, 7.21], [4.76, 4.06, 9.33], [0.15, 2.24, 9.33], [7.95, 8.19, 8.93], [3.35, 10.72, 8.94], [7.07, 11.72, 8.9], [2.46, 7.18, 8.9], [4.71, 7.32, 9.23], [0.1, 11.57, 9.23], [6.36, 1.27, 9.0], [1.75, 5.03, 8.99], [3.04, 1.6, 10.57], [7.65, 4.7, 10.57], [6.18, 10.69, 10.77], [1.56, 8.2, 10.77], [4.42, 8.47, 12.51], [9.02, 10.42, 12.51], [1.13, 5.4, 12.54], [5.74, 0.9, 12.54], [2.1, 0.91, 12.51], [6.71, 5.39, 12.51], [4.47, 5.08, 12.54], [9.08, 1.21, 12.54], [2.88, 11.38, 12.67], [7.48, 7.51, 12.68], [1.65, 8.25, 14.23], [6.26, 10.63, 14.23], [7.57, 4.34, 14.31], [2.96, 1.96, 14.31], [4.76, 4.08, 16.05], [0.16, 2.22, 16.05], [8.06, 7.33, 16.05], [3.45, 11.56, 16.05], [7.15, 11.63, 16.05], [2.54, 7.26, 16.05], [4.78, 7.39, 16.05], [0.18, 11.5, 16.05], [6.29, 1.13, 16.05], [1.68, 5.16, 16.05], [2.96, 1.96, 17.79], [7.57, 4.34, 17.79], [6.26, 10.63, 17.86], [1.65, 8.25, 17.86], [4.45, 8.51, 19.6], [9.06, 10.37, 19.6], [1.16, 5.26, 19.6], [5.77, 1.03, 19.6], [2.06, 0.97, 19.6], [6.67, 5.33, 19.6], [4.43, 5.2, 19.6], [9.04, 1.1, 19.6], [2.93, 11.46, 19.6], [7.54, 7.43, 19.6], [1.65, 8.25, 21.34], [6.26, 10.63, 21.34], [7.57, 4.34, 21.41], [2.96, 1.96, 21.41], [4.65, 4.04, 23.26], [0.28, 2.13, 22.96], [7.91, 8.1, 22.98], [3.38, 11.12, 23.07], [7.18, 11.7, 23.17], [2.38, 7.34, 23.28], [4.64, 7.43, 23.25], [0.15, 11.37, 22.75], [6.43, 1.21, 23.1], [1.49, 5.26, 23.44], [3.24, 1.32, 24.68], [5.66, 4.83, 26.3], [6.39, 10.61, 25.0], [1.55, 8.66, 24.91], [4.34, 8.45, 26.76], [9.1, 10.45, 27.11], [8.98, 5.03, 26.48], [5.73, 1.12, 26.78], [2.04, 0.96, 26.6], [5.48, 5.15, 28.59], [1.83, 6.76, 28.01], [9.18, 0.66, 25.78], [3.08, 11.6, 27.4], [7.42, 7.84, 27.67], [8.24, 2.45, 28.21], [2.54, 2.91, 27.63], [5.87, 7.52, 40.8], [3.78, 8.66, 39.5], [5.87, 7.52, 38.08], [3.77, 8.66, 36.68], [5.87, 7.52, 35.31], [3.78, 8.67, 33.88], [5.89, 7.55, 32.47], [3.82, 8.63, 31.04], [5.95, 7.47, 29.66], [4.2, 10.95, 40.8], [2.1, 12.1, 39.5], [4.2, 10.95, 38.08], [2.1, 12.1, 36.68], [4.19, 10.95, 35.31], [2.1, 12.09, 33.88], [4.17, 10.93, 32.45], [2.05, 12.12, 31.05], [4.14, 10.98, 29.67], [5.03, 2.94, 40.8], [2.94, 4.08, 39.5], [5.03, 2.94, 38.08], [2.93, 4.08, 36.68], [5.03, 2.94, 35.31], [2.94, 4.08, 33.93], [5.02, 2.92, 32.56], [2.94, 4.09, 31.17], [5.0, 2.94, 29.8], [3.36, 6.37, 40.8], [1.26, 7.52, 39.5], [3.36, 6.37, 38.08], [1.26, 7.52, 36.68], [3.35, 6.37, 35.31], [1.26, 7.52, 33.93], [3.37, 6.38, 32.53], [1.3, 7.5, 31.17], [3.47, 6.3, 29.71], [1.68, 9.81, 40.8], [8.8, 10.95, 39.5], [1.68, 9.81, 38.08], [8.8, 10.95, 36.68], [1.68, 9.81, 35.31], [8.8, 10.96, 33.91], [1.67, 9.81, 32.53], [8.79, 10.98, 31.06], [1.7, 9.77, 29.82], [2.52, 1.79, 40.8], [0.43, 2.94, 39.5], [2.52, 1.8, 38.08], [0.42, 2.94, 36.68], [2.51, 1.79, 35.31], [0.43, 2.93, 33.92], [2.51, 1.78, 32.5], [0.41, 2.98, 31.16], [2.5, 1.82, 29.77], [0.84, 5.23, 40.8], [7.97, 6.37, 39.5], [0.84, 5.23, 38.08], [7.96, 6.37, 36.68], [0.84, 5.23, 35.31], [7.95, 6.38, 33.91], [0.85, 5.23, 32.56], [7.99, 6.33, 31.14], [0.87, 5.23, 29.77], [8.38, 8.66, 40.8], [6.29, 9.81, 39.5], [8.38, 8.66, 38.08], [6.29, 9.81, 36.68], [8.38, 8.66, 35.31], [6.28, 9.81, 33.89], [8.38, 8.69, 32.51], [6.26, 9.82, 31.05], [8.41, 8.63, 29.82], [0.01, 0.65, 40.8], [7.13, 1.79, 39.5], [0.01, 0.65, 38.08], [7.12, 1.79, 36.68], [0.0, 0.65, 35.31], [7.12, 1.79, 33.93], [9.21, 0.65, 32.51], [7.08, 1.79, 31.17], [9.15, 0.72, 29.71], [7.55, 4.08, 40.8], [5.45, 5.23, 39.5], [7.55, 4.08, 38.08], [5.45, 5.23, 36.68], [7.54, 4.08, 35.31], [5.45, 5.24, 33.91], [7.54, 4.08, 32.55], [5.46, 5.23, 31.15], [7.54, 4.08, 29.76], [6.71, 12.1, 40.8], [4.61, 0.65, 39.5], [6.71, 12.1, 38.08], [4.61, 0.65, 36.68], [6.7, 12.1, 35.31], [4.6, 0.63, 33.91], [6.69, 12.09, 32.54], [4.59, 0.64, 31.1], [6.68, 12.1, 29.79]], "largest_force_eV_per_A": 0.047}, "notes_on_the_results": {"warnings": ["Rb₂ZnCl₄'s bare levels, and so the dipole, are those of its partly filled plane, and may be far from a real surface's. So may the line-up, where the crystals hardly bond.", "The joined cell has rearranged, moving an atom of Cl in Rb₂ZnCl₄ by 3.3 Å, and another search could end elsewhere.", "The crystals have begun to react or mix, and the values include that. These atoms have lost at least half of their shortest bonds to their own crystal, and are bonded to the other: 1 Zn of Rb₂ZnCl₄ (from Cl to Pd) and 3 Cl of Rb₂ZnCl₄ (from Zn to Pd).", "In the joined cell, through much of the slab of Rb₂ZnCl₄, some distances between neighbours have changed by about 0.4 Å beyond any strain, so it may no longer have the structure that is named."]}, "run_times": ["structure search with the learned potential PET-MAD and D3 (183 atoms): 375 s on 16 vCPUs (AMD EPYC).", "r²SCAN+rVV10 potentials and edges of a bulk crystal in our DFT code (28 atoms): 13 s on 16 vCPUs (AMD EPYC).", "HSE06 band edges of a bulk crystal in our DFT code (28 atoms): 16 s on 60 vCPUs (Intel Xeon).", "r²SCAN+rVV10 relaxation of a slab in our DFT code, 3 runs (84 to 183 atoms): 32 to 570 s each on 16 vCPUs (AMD EPYC, Intel Xeon).", "r²SCAN+rVV10 single point of a slab in our DFT code (183 atoms): 483 s on 60 vCPUs (Intel Xeon).", "r²SCAN+rVV10 single point of a slab in our DFT code, 2 runs (84 to 99 atoms): 126 to 255 s each on 16 vCPUs (Intel Xeon)."]}